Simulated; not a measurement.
{"subject": "Diffusion of Te along the coincidence interface of Rh(111) with Al-terminated α-Al2O3(0001)", "series": ["Solutes and the host's own atoms diffusing along the coincidence interface of Rh(111) with Al-terminated α-Al2O3(0001), in which the moving element changes", "Diffusion of Te along interfaces of Rh (fcc), in which the liner or cap changes"], "method": "Plane-wave PAW r²SCAN, at a cutoff of 540 eV, with no spin–orbit coupling, zero-point energy, tunnelling or entropy. The periodic cell has 164 sites and one defect, 9.3 Å from its images. Its size is fixed, as are the atoms at its second interface, 15.2 Å away through the Rh and 9.7 Å on the other side. The perfect crystal's cell has 108 sites, and meshes that are about as dense. A learned potential proposed the defect's forms and the hops between them, some of several atoms at once, from 4.5 Å into the Rh, where heights are negative, to 1.0 Å beyond the interface. The guest wasn't tried on the sites of the Al2O3 or inside that, where it may lie lower. An optimiser of ours then relaxed on r²SCAN's forces the forms that might be lowest, and the forms and saddles of the lowest routes, aiming at 0.03 eV/Å, on 6 k-points and with a Gaussian smearing of 0.25 eV. Those runs had no spin. It passed by those of the host's hops that the potential, corrected by the case's DFT results, put about 0.3 eV or more under their route's top. Hops in which atoms pass from site to site in a ring round the cell were left out. Each relaxed hop was traced from end to end, in steps that move no atom by more than about 1 Å, so a short one may have no points but its ends and its top. No frequencies were calculated. Each energy is a single point on 33 k-points, with a search for lower electronic states, extrapolated from a smearing of 0.15 eV. There the program solves a few k-points and interpolates to the rest, and the search's trials take a coarser mesh. The other methods are such single points on r²SCAN's deciding structures, on 33 k-points, scaled to their own volume of Rh: PBEsol (510 eV, lengths × 0.9943) and RPBE (510 eV, lengths × 1.0142). Lengths, charges and moments are r²SCAN's. A route is a chain of hops that carries Te on without end, at least partly along the named direction, and its migration barrier is its highest point over that defect's lowest form. A guest and its vacancy or extra atom travel together, within about half the cell's width, so routes on which they part are left out. Each activation energy counts from the lowest state in its own cell, so where the interface binds the mover it can have a higher one than the crystal and still carry more. An activation energy adds the cost of forming that defect from the lowest state of Te in the same cell, with the host's atoms taken from or given to the perfect crystal.", "known_errors": "In random cases without a gap, a second search, twice as hard and on another potential, changed the easiest direction's value by 0.03 eV on average (2% of the mean value), and by over 0.1 eV in 4 of 32, and the other direction's by 0.02 eV on average (1% of the mean value), and by over 0.1 eV in 3 of 32. In tests, mostly of metals' grain boundaries, a new search in a cell of about twice the area changed the easiest direction's value by 0.15 eV on average (8% of the mean value), and by over 0.1 eV in 7 of 12, and the other direction's by 0.13 eV on average (6% of the mean value), and by over 0.1 eV in 3 of 11. One ordered boundary or interface at 0 K isn't a real one, which is more disordered and has many routes.", "lab_check": "This sort missed its lab check, of activation energies along wires' interfaces. Differences between liners or caps were off by 0.39 eV, or 128% of their measured size. Real liners and caps are often amorphous, and ours are crystals.", "clean_interface": {"method": "r²SCAN", "surface_cells_of_wire_and_partner": [3, 1], "angle_between_their_shortest_lattice_vectors_deg": 30.0, "wire_strain_percent": 0, "partner_principal_strains_percent": [-2.2, -2.2], "wire_thickness_A": 15.2, "partner_thickness_A": 9.7, "wire_atoms_in_a_full_layer": 12, "wire_atoms_added_at_the_interface": 0, "wires_outer_layers": [{"atoms": 12, "spacing_from_the_partners_first_layer_A": 1.94}], "pairs_across_the_interface": {"Rh-Al": {"shortest_A": 2.54, "within_3.16_A": {"pairs_per_nm2": 16.0, "mean_A": 2.54}}, "Rh-O": {"shortest_A": 2.33, "within_2.5_A": {"pairs_per_nm2": 16.0, "mean_A": 2.33}}}, "work_of_separation_J_m2": 1.43, "work_of_parting_one_layer_within_the_wire_J_m2": 4.7, "found_by": "learned potentials' searches over translations and the number of the wire's atoms, with the lowest forms relaxed in r²SCAN. The orientation and termination were chosen, and the interface was kept sharp.", "works_between_the_materials": "They're of this form in a slab with the oxide's far face bare, since a second interface raises them."}, "in_the_perfect_crystal": [{"defect": "Te on a site", "searched": {"PET-MAD": {"starts": 5, "forms": 1}, "r²SCAN": {"forms": 1}}, "forms": [{"form": "A", "Te": {"neighbours_A": {"Rh": [2.73, 2.73, 2.73, 2.73, 2.73, 2.73, 2.73, 2.73, 2.73, 2.73, 2.73, 2.73]}, "next_atom_beyond_those_A": 3.8, "Voronoi_volume_A3": 14.4, "from_the_nearest_Rh_site_A": 0.0, "Bader_charge_e": 0.44}, "over_the_lowest_form_eV": {"r²SCAN": 0.0}}], "lowest_form_over_the_lowest_state_of_Te_here_eV": {"r²SCAN": 0.0, "PBEsol": 0.0, "RPBE": 0.0}}, {"defect": "Te in place of Rh, with one Rh vacancy", "searched": {"PET-MAD": {"starts": 20, "forms": 4, "paths": 9}, "r²SCAN": {"forms": 1, "paths": 2, "further_tops_looked_at": 1}}, "forms": [{"form": "A", "Te": {"neighbours_A": {"Rh": [2.65, 2.65, 2.65, 2.65, 2.74, 2.74, 2.8, 2.8, 2.8, 2.8, 2.85]}, "next_atom_beyond_those_A": 3.68, "Voronoi_volume_A3": 15.7, "from_the_nearest_Rh_site_A": 0.16, "Bader_charge_e": 0.42}, "emptiest_Rh_site_before_it_was_emptied": {"neighbours_A": {"Rh": [2.69, 2.69, 2.69, 2.69, 2.69, 2.69, 2.69, 2.69, 2.69, 2.69, 2.69, 2.69]}, "next_atom_beyond_those_A": 3.8, "Voronoi_volume_A3": 13.7}, "nearest_atom_to_that_site_now_A": 2.53, "Te_to_that_A": 2.53, "over_the_lowest_form_eV": {"r²SCAN": 0.0}}], "lowest_form_over_the_lowest_state_of_Te_here_eV": {"r²SCAN": 1.23, "PBEsol": 1.46, "RPBE": 1.16}, "main_hops": [{"hop": 1, "between_forms": ["A", "A"], "atoms_that_move_A": [["Te", 2.38]], "Te_at_the_top": {"neighbours_A": {"Rh": [2.47, 2.47, 2.47, 2.47]}, "next_atom_beyond_those_A": 2.99, "Voronoi_volume_A3": 17.7, "Bader_charge_e": 0.52}, "top_over_its_two_ends_eV": {"r²SCAN": [0.86, 0.86]}, "top_over_the_lowest_form_eV": {"r²SCAN": 0.86}}, {"hop": 2, "between_forms": ["A", "A"], "atoms_that_move_A": [["Rh", 2.7]], "Rh_at_the_top": {"neighbours_A": {"Te": [2.47], "Rh": [2.49, 2.49, 2.5, 2.93, 2.93, 2.94, 2.94]}, "next_atom_beyond_those_A": 3.52, "Voronoi_volume_A3": 17.6, "Bader_charge_e": -0.02}, "top_over_its_two_ends_eV": {"r²SCAN": [1.9, 1.9]}, "top_over_the_lowest_form_eV": {"r²SCAN": 1.9}}], "lowest_route_in_any_direction": {"hops_in_a_repeat": 4, "repeat_A": 2.69, "highest_hop": 2, "migration_barrier_eV": {"r²SCAN": 1.9, "PBEsol": 2.05, "RPBE": 1.75}}}, {"defect": "Te as an interstitial, or on a site beside an interstitial Rh atom", "not_calculated": "The learned potential put this defect's forms, and any routes that it found, over 1 eV above another's."}], "at_the_interface": [{"defect": "Te on a site", "searched": {"PET-MAD": {"starts": 20, "forms": 4}, "r²SCAN": {"forms": 2}}, "forms": [{"form": "A", "Te": {"height_A": -1.16, "neighbours_A": {"Rh": [2.6, 2.61, 2.63, 2.66, 2.67, 2.68, 2.69, 2.83, 2.83], "O": [2.65], "Al": [2.85]}, "next_atom_beyond_those_A": 3.61, "Voronoi_volume_A3": 14.6, "from_the_nearest_Rh_site_A": 0.19, "Bader_charge_e": 0.41, "moment_muB": -0.0}, "over_the_lowest_form_eV": {"r²SCAN": 0.0}}]}, {"defect": "Te in place of Rh, with one Rh vacancy", "searched": {"PET-MAD": {"starts": 82, "forms": 64, "paths": 172}, "r²SCAN": {"forms": 9, "paths": 7, "further_tops_looked_at": 3}}, "forms": [{"form": "A", "Te": {"height_A": -1.0, "neighbours_A": {"O": [2.46], "Rh": [2.61, 2.64, 2.65, 2.67, 2.72, 2.77, 2.78, 2.81]}, "next_atom_beyond_those_A": 3.45, "Voronoi_volume_A3": 15.9, "from_the_nearest_Rh_site_A": 0.17, "Bader_charge_e": 0.54, "moment_muB": -0.0}, "emptiest_Rh_site_before_it_was_emptied": {"height_A": -0.97, "neighbours_A": {"O": [2.33], "Al": [2.54], "Rh": [2.61, 2.61, 2.62, 2.62, 2.66, 2.67, 2.71, 2.84, 2.84]}, "next_atom_beyond_those_A": 3.47, "Voronoi_volume_A3": 13.5}, "nearest_atom_to_that_site_now_A": 2.32, "Te_to_that_A": 2.47, "host_atoms_well_off_their_sites": 1, "over_the_lowest_form_eV": {"r²SCAN": 0.0}}, {"form": "B", "Te": {"height_A": -0.99, "neighbours_A": {"O": [2.44], "Rh": [2.6, 2.63, 2.65, 2.68, 2.73, 2.78, 2.79, 2.82]}, "next_atom_beyond_those_A": 3.41, "Voronoi_volume_A3": 15.8, "from_the_nearest_Rh_site_A": 0.19, "Bader_charge_e": 0.56, "moment_muB": -0.0}, "emptiest_Rh_site_before_it_was_emptied": {"height_A": -0.97, "neighbours_A": {"O": [2.33], "Al": [2.54], "Rh": [2.61, 2.61, 2.62, 2.62, 2.66, 2.67, 2.71, 2.84, 2.84]}, "next_atom_beyond_those_A": 3.47, "Voronoi_volume_A3": 13.5}, "nearest_atom_to_that_site_now_A": 2.33, "Te_to_that_A": 2.44, "host_atoms_well_off_their_sites": 1, "over_the_lowest_form_eV": {"r²SCAN": 0.0}}, {"form": "C", "Te": {"height_A": -1.02, "neighbours_A": {"O": [2.47], "Rh": [2.6, 2.64, 2.65, 2.7, 2.71, 2.74, 2.77, 2.78]}, "next_atom_beyond_those_A": 3.41, "Voronoi_volume_A3": 15.8, "from_the_nearest_Rh_site_A": 0.19, "Bader_charge_e": 0.55, "moment_muB": -0.0}, "emptiest_Rh_site_before_it_was_emptied": {"height_A": -0.97, "neighbours_A": {"O": [2.33], "Al": [2.54], "Rh": [2.61, 2.61, 2.62, 2.62, 2.66, 2.67, 2.71, 2.84, 2.84]}, "next_atom_beyond_those_A": 3.47, "Voronoi_volume_A3": 13.5}, "nearest_atom_to_that_site_now_A": 2.4, "Te_to_that_A": 2.67, "host_atoms_well_off_their_sites": 1, "over_the_lowest_form_eV": {"r²SCAN": 0.67}}, {"form": "D", "Te": {"height_A": -1.02, "neighbours_A": {"O": [2.47], "Rh": [2.59, 2.64, 2.65, 2.71, 2.72, 2.73, 2.76, 2.79]}, "next_atom_beyond_those_A": 3.41, "Voronoi_volume_A3": 15.9, "from_the_nearest_Rh_site_A": 0.2, "Bader_charge_e": 0.55, "moment_muB": -0.0}, "emptiest_Rh_site_before_it_was_emptied": {"height_A": -0.97, "neighbours_A": {"O": [2.33], "Al": [2.54], "Rh": [2.61, 2.61, 2.62, 2.62, 2.66, 2.67, 2.71, 2.84, 2.84]}, "next_atom_beyond_those_A": 3.47, "Voronoi_volume_A3": 13.5}, "nearest_atom_to_that_site_now_A": 2.39, "Te_to_that_A": 2.66, "host_atoms_well_off_their_sites": 1, "over_the_lowest_form_eV": {"r²SCAN": 0.67}}], "main_hops": [{"hop": 1, "between_forms": ["C", "D"], "atoms_that_move_A": [["Te", 2.49]], "Te_at_the_top": {"height_A": -1.03, "neighbours_A": {"Rh": [2.43, 2.45, 2.49]}, "next_atom_beyond_those_A": 2.83, "Voronoi_volume_A3": 18.0, "Bader_charge_e": 0.59, "moment_muB": -0.0}, "top_over_its_two_ends_eV": {"r²SCAN": [1.15, 1.15]}, "top_over_the_lowest_form_eV": {"r²SCAN": 1.83}}, {"hop": 2, "between_forms": ["A", "C"], "atoms_that_move_A": [["Rh", 2.52]], "Rh_at_the_top": {"height_A": -0.79, "neighbours_A": {"Te": [2.43], "Rh": [2.46, 2.56], "O": [2.5, 2.55]}, "next_atom_beyond_those_A": 3.05, "Voronoi_volume_A3": 17.1, "Bader_charge_e": 0.22, "moment_muB": 0.85}, "top_over_its_two_ends_eV": {"r²SCAN": [1.84, 1.16]}, "top_over_the_lowest_form_eV": {"r²SCAN": 1.84}}, {"hop": 3, "between_forms": ["D", "B"], "atoms_that_move_A": [["Rh", 2.53]], "Rh_at_the_top": {"height_A": -0.86, "neighbours_A": {"Te": [2.43], "Rh": [2.47, 2.52], "O": [2.58, 2.65]}, "next_atom_beyond_those_A": 2.99, "Voronoi_volume_A3": 17.3, "Bader_charge_e": 0.17, "moment_muB": 0.73}, "top_over_its_two_ends_eV": {"r²SCAN": [1.28, 1.95]}, "top_over_the_lowest_form_eV": {"r²SCAN": 1.95}}], "lowest_route_along_[-101]": {"hops_in_a_repeat": 13, "repeat_A": {"[-101]": 4.03, "[1-21]": 2.33}, "highest_hop": 3, "migration_barrier_eV": {"r²SCAN": 1.95, "PBEsol": 2.1, "RPBE": 1.75}}, "lowest_route_along_[1-21]": {"hops_in_a_repeat": 13, "repeat_A": {"[-101]": 4.03, "[1-21]": 2.33}, "highest_hop": 3, "migration_barrier_eV": {"r²SCAN": 1.95, "PBEsol": 2.1, "RPBE": 1.75}}}, {"defect": "Te as an interstitial, or on a site beside an interstitial Rh atom", "not_calculated": "The learned potential put this defect's forms, and any routes that it found, over 1 eV above another's."}], "no_result": "These searches give no activation energy along the interface, since its energies there include the clean cell's own gain.", "run_times": ["search for forms and paths on the learned potential PET-MAD, 11 runs (107 to 164 atoms): 2 to 4,912 s each on 8 vCPUs (AMD EPYC, Intel Xeon).", "search for forms and paths on the learned potential PET-MAD, 2 runs (163 to 165 atoms): 1,015 to 7,382 s each on 16 vCPUs (Intel Xeon).", "force constants on the learned potential PET-MAD, from which DFT's optimiser starts, 7 runs (163 to 164 atoms): 44 to 309 s each on 8 vCPUs (AMD EPYC, Intel Xeon).", "r²SCAN relaxations of forms, paths and saddles in the DFT code, 8 runs (163 to 164 atoms): 20 to 91 s each on one H100.", "r²SCAN single point, with a search for lower electronic states, in the DFT code, 12 runs (107 to 164 atoms): 41 to 126 s each on one H100.", "PBEsol stresses of the perfect crystal, for its lattice, in the DFT code (1 atoms): 6 s on 16 vCPUs (AMD EPYC).", "PBEsol single point, with a search for lower electronic states, in the DFT code, 8 runs (107 to 164 atoms): 22 to 44 s each on one H100.", "RPBE stresses of the perfect crystal, for its lattice, in the DFT code (1 atoms): 5 s on 16 vCPUs (AMD EPYC).", "RPBE single point, with a search for lower electronic states, in the DFT code, 8 runs (107 to 164 atoms): 24 to 47 s each on one H100.", "r²SCAN single point, with a search for lower electronic states, in the DFT code, 2 runs (108 to 164 atoms): 37 to 96 s each on one H200.", "PBEsol single point, with a search for lower electronic states, in the DFT code (164 atoms): 34 s on one H200.", "RPBE single point, with a search for lower electronic states, in the DFT code (164 atoms): 40 s on one H200.", "r²SCAN relaxations of forms, paths and saddles in the DFT code, 4 runs (107 to 108 atoms): 447 to 2,053 s each on 8 vCPUs (AMD EPYC 9755)."]}